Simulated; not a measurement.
{"formula": "LaInPO", "space_group": "R-3m", "property": "infrared spectrum", "method": {"name": "r²SCAN, from the harmonic vibrations at Γ and the Born charges", "program": "dft", "known_error": "In our tests of r²SCAN on 200 measured infrared and Raman lines of 41 crystals, half of the frequencies were within 1.6% and nine in ten within 7%, soft ones worst, but no intensity was compared with a measurement."}, "notes": ["By symmetry, the optical modes are 4A1g + 4Eg, seen in Raman spectra alone; and 3A2u + 3Eu, seen in infrared spectra alone.", "Only a few kinds of bond are examined in naming a mode's motion, so it may also stretch others.", "The lines are at their harmonic, transverse frequencies. Stability away from Γ wasn't calculated. Intensities are areas, averaged over directions and for a mole of the formula as it's written. A relative one has the largest as 100, and is null where symmetry forbids the line. Brackets give the direction of the field that is absorbed. Only the main shares of the kinetic energy are given.", "The remaining notes are on the crystal's structure and ground state.", "The gap in r²SCAN is typically 20 to 30% too narrow, by our tests."], "structure": {"cell": {"a": 4.064, "c": 36.991}, "sites": [["La", "6c", 0, 0, 0.2077], ["In", "6c", 0, 0, 0.0377], ["P", "6c", 0, 0, 0.4022], ["O", "6c", 0, 0, 0.1428]], "relaxed_in": "r²SCAN", "starting_structure": "a guess, made by putting other elements into another crystal's structure, and relaxing or resizing it with learned potentials"}, "values": {"infrared_active_lines": 6, "strongest_line_cm-1": 256, "its_intensity_km_per_mol": 1649, "total_intensity_km_per_mol": 3894, "highest_polar_longitudinal_frequency_cm-1": 521, "lines": [{"frequency_cm-1": 58, "symmetry": "Eg", "relative_intensity": null, "raman_active": true, "kinetic_energy": "In 78%"}, {"frequency_cm-1": 73, "symmetry": "Eu (⊥ c)", "relative_intensity": 0, "raman_active": false, "kinetic_energy": "In 48%, La 44%"}, {"frequency_cm-1": 100, "symmetry": "Eg", "relative_intensity": null, "raman_active": true, "kinetic_energy": "La 89%"}, {"frequency_cm-1": 109, "symmetry": "A2u (∥ c)", "relative_intensity": 1, "raman_active": false, "kinetic_energy": "In 48%, La 45%"}, {"frequency_cm-1": 148, "symmetry": "A1g", "relative_intensity": null, "raman_active": true, "kinetic_energy": "In 49%, La 32%, P 19%"}, {"frequency_cm-1": 196, "symmetry": "A1g", "relative_intensity": null, "raman_active": true, "kinetic_energy": "La 62%, In 36%"}, {"frequency_cm-1": 225, "symmetry": "A2u (∥ c)", "relative_intensity": 47, "raman_active": false, "kinetic_energy": "P 75%"}, {"frequency_cm-1": 256, "symmetry": "Eu (⊥ c)", "relative_intensity": 100, "raman_active": false, "kinetic_energy": "P 70%"}, {"frequency_cm-1": 258, "symmetry": "Eg", "relative_intensity": null, "raman_active": true, "kinetic_energy": "P 85%"}, {"frequency_cm-1": 288, "symmetry": "Eu (⊥ c)", "relative_intensity": 28, "raman_active": false, "kinetic_energy": "O 78%, P 15%", "motion": "stretches La–O"}, {"frequency_cm-1": 293, "symmetry": "A1g", "relative_intensity": null, "raman_active": true, "kinetic_energy": "P 80%, In 16%"}, {"frequency_cm-1": 340, "symmetry": "Eg", "relative_intensity": null, "raman_active": true, "kinetic_energy": "O 96%", "motion": "stretches La–O"}, {"frequency_cm-1": 379, "symmetry": "A1g", "relative_intensity": null, "raman_active": true, "kinetic_energy": "O 97%", "motion": "stretches La–O"}, {"frequency_cm-1": 423, "symmetry": "A2u (∥ c)", "relative_intensity": 60, "raman_active": false, "kinetic_energy": "O 83%", "motion": "stretches La–O"}]}, "ground_state": {"method": "r²SCAN", "program": "dft", "energy_above_hull_meV_per_atom": 0, "magnetic_order": "none"}, "notes_on_the_results": {"notes": ["The Born charges, as means over directions and each element's atoms, are 4.68 for La, 1.96 for In, −3.09 for P and −3.55 for O. A line's dipole needn't follow from the mean Born charges, since their principal values run from 4.00 to 6.03 for La, from 1.23 to 2.33 for In and from −4.59 to −3.02 for O."]}, "run_times": {"this_property": ["r²SCAN DFPT Γ-point phonons, permittivity and Born charges with their ground state (8 atoms, 100 k-points, further k-points of its own for the field's response): 24 s on 16 vCPUs (AMD EPYC)."]}}